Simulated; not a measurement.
{"material": "P-3m1 BaMg₂P₂(0001) on P-3m1 La₂O₃(0001)", "family": "junctions of semiconductors and insulators", "design": {"substrate": "La2O3", "film": "BaMg2P2", "fit": 1}, "method": "One abrupt interface between two stoichiometric slabs in vacuum, at 0 K, with the film strained to the substrate. Indices are on the axes of each space group's standard setting. Each crystal was relaxed beforehand in r²SCAN+rVV10 in VASP. The learned potential PET-MAD ranked its faces and endings, and with D3 chose the arrangement, and but for magnetic metals and some other magnets set the film's thinning and inner displacements and each slab's far face, which DFT holds as they are. r²SCAN+rVV10 in our DFT code (PAW, 480 eV, dipole correction) relaxed up to 6 Å on each side of the interface, and the same atoms of each slab alone, for up to three pairs of endings. The values are those of the pair with the highest work of separation less the cost of its two cuts, which is the potential's less what the bare slabs gain in DFT. Band edges are those of the unstrained bulk crystals in HSE06, plus any spin–orbit shift from r²SCAN in VASP, lined up by the atoms' potentials in each slab's middle, and followed to the interface along any field there.", "check_against_measurements": {"summary": "The valence offsets were compared with published measurements on 103 pairs, whatever face was measured, and the conduction offsets on 40, many of them derived from measured gaps. They were 0.91 and 0.93 eV off (root mean square). Half of the valence offsets were within 0.38 eV, but 19 missed by over 1 eV, and the worst by 3.9 eV. Sorted afterwards, those with a face that is said to be made neutral by a partly filled plane, or with a warning of a field, did no better than predicting no change, and those with a gap of over 6 eV were about 1.2 eV off. The work and the dipole are unchecked. About a fifth of the library was added after this comparison: most of its magnets, ordered alloys and semimetals, every crystal of over 24 atoms, and those with Pr, Nd or a noble gas.", "properties": {"valence offset": {"bar": "missed, with a mean error in a change of 0.92 eV, against a bar of 0.35 and 1.76 for predicting no change", "least_change_taken_as_resolved": "0.95 eV"}, "conduction offset": {"bar": "missed, with a mean error in a change of 0.70 eV, against a bar of 0.35 and 1.42 for predicting no change", "least_change_taken_as_resolved": "0.95 eV"}}}, "warnings": ["Nothing tests how far the two crystals would react in time, or whether this interface could be grown. Other faces, endings or oxygen contents can give very different values."], "substrate": {"formula": "La2O3", "space_group": "P-3m1", "lattice_lengths_A": [3.924, 3.924, 6.077], "face": "(0001)", "cells_in_the_ending": 1, "outer_planes_before_relaxing": "O, La at 0.7 Å, O at 2.1 Å", "on_the_relaxed_bare_face": "each element's outermost atom lies at a depth of 0.0 Å for O and 0.6 Å for La", "hse06_gap_eV": 5.27, "r2scan_rvv10_gap_without_spin_orbit_coupling_eV": 4.18, "spin_orbit_coupling_included": true, "bare_ionisation_energy_eV": 6.37, "bare_electron_affinity_eV": 1.09}, "film": {"formula": "BaMg2P2", "space_group": "P-3m1", "lattice_lengths_A": [4.35, 4.35, 7.578], "face": "(0001)", "cells_in_the_ending": 1, "outer_planes_before_relaxing": "Mg, P at 0.8 Å, Ba at 2.9 Å", "on_the_relaxed_bare_face": "each element's outermost atom lies at a depth of 0.0 Å for Mg, 0.5 Å for P and 2.6 Å for Ba", "note": "The lattice lengths are the unstrained crystal's, and the bare levels the strained film's.", "hse06_gap_eV": 1.76, "r2scan_rvv10_gap_without_spin_orbit_coupling_eV": 1.44, "spin_orbit_coupling_included": true, "bare_ionisation_energy_eV": 4.71, "bare_electron_affinity_eV": 2.95}, "fit": "3 cells of BaMg₂P₂(0001) on 4 of La₂O₃(0001), with [01-10] along [11-20], in 53.3 Å² and 105 atoms; the film is strained by +4.2% and +4.2% in the plane and −2.1% along its normal", "values": {"valence_offset_eV": 2.22, "conduction_offset_eV": -1.3, "work_of_separation_J_per_m2": 1.07, "shortest_distance_across_A": 2.0, "interface_dipole_eV": 0.56, "alignment": "straddling (type I), with the lower conduction edge in BaMg₂P₂ and the higher valence edge in BaMg₂P₂"}, "standard_errors": {}, "definitions": {"valence_offset_eV": "The film's valence edge less the substrate's.", "conduction_offset_eV": "The film's conduction edge less the substrate's.", "work_of_separation_J_per_m2": "The energy to part the interface into two relaxed slabs, with the film still strained.", "shortest_distance_across_A": "The shortest distance between an atom of the substrate and one of the film.", "interface_dipole_eV": "How far joining raises the film's levels against the substrate's, from where a common vacuum level puts them."}, "search": ["the learned potential PET-MAD, with D3's dispersion, relaxed 32 placings, and has a work of separation of 1.20 J/m² for this one", "La₂O₃ ends, before relaxing and in one cell of its face, in O, La at 0.7 Å, O at 2.1 Å", "BaMg₂P₂ ends, before relaxing and in one cell of its face, in Mg, P at 0.8 Å, Ba at 2.9 Å"], "other_endings": [], "bonding": "shortest distance across 2.00 Å (Mg–O, the film's atom first); contacts within 1.17 times their covalent radii and 0.7 Å of both atoms' shortest: Mg–O 5.6 per nm² at 2.00 Å, P–La 7.5 per nm² at 3.53–3.64 Å", "structure": {"cell_A": [[7.848, 0.0, 0.0], [-3.924, 6.797, 0.0], [0.0, 0.0, 51.84]], "symbols": "O La O La O O La O La O O La O La O O La O La O O La O La O O La O La O O La O La O O La O La O O La O La O O La O La O O La O La O O La O La O Mg P Ba P Mg Mg P Ba P Mg Mg P Ba P Mg Mg P Ba P Mg Mg P Ba P Mg Mg P Ba P Mg Mg P Ba P Mg Mg P Ba P Mg Mg P Ba P Mg", "substrate_atoms": 60, "positions_from_the_learned_potential_A": [[-0.0, 2.26, 6.55], [1.96, 1.13, 7.18], [0.0, 0.01, 8.71], [-0.0, 2.26, 10.21], [1.96, 1.13, 10.88], [-0.0, 2.27, 12.65], [1.96, 1.13, 13.31], [0.0, 0.0, 14.8], [-0.0, 2.27, 16.29], [1.96, 1.13, 16.95], [0.03, 2.27, 18.81], [1.96, 1.13, 19.48], [3.77, 6.34, 20.95], [0.12, 2.57, 22.49], [1.96, 1.13, 21.95], [-1.96, 5.66, 6.55], [-0.0, 4.53, 7.18], [-1.96, 3.4, 8.71], [-1.96, 5.66, 10.21], [0.0, 4.53, 10.88], [-1.96, 5.66, 12.65], [-0.0, 4.53, 13.31], [-1.96, 3.4, 14.8], [-1.96, 5.66, 16.29], [-0.0, 4.53, 16.95], [-1.98, 5.68, 18.82], [0.03, 4.58, 19.38], [5.89, 3.38, 21.23], [-2.3, 5.64, 22.5], [-0.19, 4.87, 23.25], [3.92, 2.26, 6.55], [5.88, 1.13, 7.18], [3.93, 0.01, 8.71], [3.92, 2.26, 10.21], [5.89, 1.13, 10.88], [3.92, 2.27, 12.65], [5.89, 1.13, 13.31], [3.92, -0.0, 14.8], [3.92, 2.27, 16.29], [5.89, 1.13, 16.95], [3.91, 2.24, 18.81], [5.91, 1.08, 19.38], [4.4, 0.09, 20.95], [4.13, 1.99, 22.5], [6.28, 1.11, 23.25], [1.96, 5.66, 6.55], [3.92, 4.53, 7.18], [1.96, 3.4, 8.71], [1.96, 5.66, 10.21], [3.93, 4.53, 10.88], [1.96, 5.66, 12.65], [3.92, 4.53, 13.31], [1.96, 3.4, 14.8], [1.96, 5.66, 16.29], [3.92, 4.53, 16.95], [1.97, 5.66, 18.63], [3.87, 4.54, 19.38], [1.65, 3.76, 20.95], [1.96, 5.66, 22.47], [3.72, 4.2, 23.25], [1.96, 5.65, 45.29], [3.27, 3.38, 44.79], [4.58, 5.65, 42.68], [1.96, 5.65, 40.67], [3.27, 3.38, 39.92], [1.96, 5.65, 38.08], [3.27, 3.38, 37.33], [4.58, 5.65, 35.29], [1.96, 5.65, 33.25], [3.27, 3.38, 32.5], [1.96, 5.65, 30.66], [3.27, 3.38, 29.91], [-3.22, 5.69, 27.88], [1.96, 5.65, 26.03], [3.4, 3.72, 25.14], [1.96, 1.12, 45.29], [-0.66, 5.65, 44.79], [4.58, 1.12, 42.68], [1.96, 1.12, 40.67], [-0.66, 5.65, 39.92], [1.96, 1.12, 38.08], [-0.65, 5.65, 37.33], [4.58, 1.12, 35.29], [1.96, 1.12, 33.25], [-0.66, 5.65, 32.5], [1.96, 1.12, 30.66], [-0.65, 5.65, 29.91], [4.51, 1.14, 27.87], [1.96, 1.1, 25.33], [-0.43, 5.39, 25.15], [5.88, 3.38, 45.29], [7.19, 1.11, 44.79], [0.65, 3.38, 42.68], [5.89, 3.38, 40.67], [7.19, 1.12, 39.92], [5.89, 3.38, 38.08], [7.2, 1.12, 37.33], [0.65, 3.38, 35.29], [5.89, 3.38, 33.25], [7.19, 1.12, 32.5], [5.89, 3.38, 30.66], [7.2, 1.12, 29.91], [0.66, 3.31, 27.88], [5.89, 3.38, 25.92], [6.87, 1.05, 25.15]], "relaxed_positions_A": [[-0.0, 2.26, 6.55], [1.96, 1.13, 7.18], [0.0, 0.01, 8.71], [-0.0, 2.26, 10.21], [1.96, 1.13, 10.88], [0.0, 2.27, 12.65], [1.96, 1.13, 13.31], [0.0, 0.0, 14.8], [0.0, 2.27, 16.29], [1.96, 1.13, 16.95], [0.02, 2.27, 18.82], [1.96, 1.13, 19.47], [3.72, 6.45, 20.93], [0.1, 2.5, 22.45], [1.96, 1.13, 21.94], [-1.96, 5.66, 6.55], [-0.0, 4.53, 7.18], [-1.96, 3.4, 8.71], [-1.96, 5.66, 10.21], [0.0, 4.53, 10.88], [-1.96, 5.66, 12.65], [0.0, 4.53, 13.31], [-1.96, 3.4, 14.8], [-1.96, 5.66, 16.29], [0.0, 4.53, 16.95], [-1.98, 5.68, 18.82], [0.04, 4.58, 19.4], [5.89, 3.39, 21.15], [-2.21, 5.64, 22.45], [-0.18, 4.78, 23.25], [3.92, 2.26, 6.55], [5.88, 1.13, 7.18], [3.93, 0.01, 8.71], [3.92, 2.26, 10.21], [5.89, 1.13, 10.88], [3.92, 2.27, 12.65], [5.89, 1.13, 13.31], [3.92, 0.0, 14.8], [3.92, 2.27, 16.29], [5.89, 1.13, 16.95], [3.91, 2.24, 18.82], [5.91, 1.07, 19.4], [4.32, -0.0, 20.93], [4.08, 2.06, 22.45], [6.2, 1.15, 23.25], [1.96, 5.66, 6.55], [3.92, 4.53, 7.18], [1.96, 3.4, 8.71], [1.96, 5.66, 10.21], [3.93, 4.53, 10.88], [1.96, 5.66, 12.65], [3.92, 4.53, 13.31], [1.96, 3.4, 14.8], [1.96, 5.66, 16.29], [3.92, 4.53, 16.95], [1.96, 5.66, 18.62], [3.86, 4.54, 19.4], [1.76, 3.75, 20.93], [1.96, 5.66, 22.49], [3.79, 4.25, 23.25], [1.96, 5.65, 45.31], [3.27, 3.38, 44.82], [4.58, 5.65, 42.71], [1.96, 5.65, 40.69], [3.27, 3.39, 39.94], [1.96, 5.65, 38.1], [3.27, 3.39, 37.35], [4.58, 5.65, 35.32], [1.96, 5.65, 33.27], [3.27, 3.39, 32.53], [1.96, 5.65, 30.68], [3.27, 3.39, 29.94], [-3.23, 5.71, 27.9], [1.96, 5.66, 26.02], [3.44, 3.74, 25.15], [1.96, 1.12, 45.31], [-0.66, 5.65, 44.82], [4.58, 1.12, 42.71], [1.96, 1.12, 40.69], [-0.66, 5.65, 39.94], [1.96, 1.12, 38.1], [-0.65, 5.65, 37.35], [4.58, 1.12, 35.32], [1.96, 1.12, 33.27], [-0.66, 5.65, 32.53], [1.96, 1.12, 30.68], [-0.65, 5.65, 29.94], [4.51, 1.13, 27.9], [1.96, 1.12, 25.25], [-0.44, 5.34, 25.16], [5.88, 3.39, 45.31], [7.19, 1.12, 44.82], [0.65, 3.39, 42.71], [5.89, 3.39, 40.69], [7.19, 1.12, 39.94], [5.89, 3.39, 38.1], [7.2, 1.12, 37.35], [0.65, 3.39, 35.32], [5.89, 3.39, 33.27], [7.19, 1.12, 32.53], [5.89, 3.39, 30.68], [7.2, 1.12, 29.94], [0.68, 3.32, 27.9], [5.89, 3.39, 26.05], [6.81, 1.1, 25.16]], "largest_force_eV_per_A": 0.018}, "run_times": ["structure search with the learned potential PET-MAD and D3 (105 atoms): 128 s on 16 vCPUs (AMD EPYC).", "r²SCAN+rVV10 potentials and edges of a bulk crystal in our DFT code, 2 runs (5 atoms): 4 to 6 s each on 16 vCPUs (AMD EPYC).", "HSE06 band edges of a bulk crystal in our DFT code, 2 runs (5 atoms): 7 to 8 s each on 16 vCPUs (AMD EPYC).", "r²SCAN+rVV10 relaxation of a slab in our DFT code, 3 runs (45 to 105 atoms): 39 to 609 s each on 16 vCPUs (AMD EPYC, Intel Xeon).", "r²SCAN+rVV10 single point of a slab in our DFT code, 3 runs (45 to 105 atoms): 18 to 138 s each on 16 vCPUs (AMD EPYC)."]}